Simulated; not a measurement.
{"material": "P3₁21 IrGe₄(10-11) on P-4m2 AlGaAs₂(100) [zincblende (110)]", "family": "metals on semiconductors and insulators", "design": {"substrate": "AlGaAs2", "film": "IrGe4", "fit": 1}, "method": "One abrupt interface between two stoichiometric slabs in vacuum, at 0 K, with the film strained to the substrate. Indices are on the axes of each space group's standard setting. Each crystal was relaxed beforehand in r²SCAN+rVV10 in VASP. The learned potential PET-MAD ranked its faces and endings, and with D3 chose the arrangement, and but for magnetic metals and some other magnets set the film's thinning and inner displacements and each slab's far face, which DFT holds as they are. r²SCAN+rVV10 in our DFT code (PAW, 480 eV, dipole correction) relaxed up to 6 Å on each side of the interface, and the same atoms of each slab alone, for up to three pairs of endings. The values are those of the pair with the highest work of separation less the cost of its two cuts, which is the potential's less what the bare slabs gain in DFT. Band edges are those of the unstrained bulk crystals in HSE06, plus any spin–orbit shift from r²SCAN in VASP, lined up by the atoms' potentials in each slab's middle, and followed to the interface along any field there.", "check_against_measurements": {"summary": "The barriers were compared with published measurements on 249 pairs, whatever face was measured and with a pair's two barriers related by its measured gap, and were 0.45 eV off for electrons and 0.53 for holes (root mean square), with the largest misses on wide gaps. Their differences between two substrates under one metal beat predicting none, though for electrons only narrowly without the gaps of over 5 eV, but those between two metals on one substrate didn't: they were 0.44 eV off against 0.38, though 70% of those measured at 0.2 eV or more had the right sign. The works were compared with those of 62 pairs, mostly from liquid drops on ceramics or glass and then raised by 28% (the median by which the solid metals' calculated surface energies exceed their liquids' measured surface tensions), and were 0.76 J/m² too high on average, most of all on nitrides, SiC and diamond, and their differences were worse than predicting none (1.04 against 0.54 J/m²). The dipole is unchecked. Where two metals' barriers were calculated to differ by 0.65 eV or more, the measured difference was typically a third of that, so a ranking of metals is the calculation's, and may not hold in real contacts. The 25 electron barriers that were calculated at 0.6 eV or less, with 1.5 eV or more for holes, were 0.5 eV too low on average. About a fifth of the library was added after this comparison: most of its magnets, ordered alloys and semimetals, every crystal of over 24 atoms, and those with Pr, Nd or a noble gas. Eleven electron barriers with those metals, seven of them Cr's, were then 0.77 eV off, or 0.43 without Cr on BN, which was 2.2 eV too low. Three more were stopped unfinished.", "properties": {"electron barrier": {"bar": "missed, with an error in a change of substrate of 0.63 eV, against a bar of 0.40 and 1.31 for predicting no change", "least_change_taken_as_resolved": "0.65 eV"}, "hole barrier": {"bar": "missed, with an error in a change of substrate of 0.80 eV, against a bar of 0.40 and 1.71 for predicting no change", "least_change_taken_as_resolved": "0.8 eV"}}, "failed": {"a barrier's change between two metals on one substrate": "an error of 0.44 eV, against a bar of 0.40 and 0.38 for predicting no change", "work of separation": "an error in a change of 1.04 J/m², against a bar of 0.45 and 0.54 for predicting no change"}}, "known_limit": "Against measurements of liquid metals on crystals with a gap, this method's works of separation did worse than predicting no change. They are those of ideal, clean faces, and can be many times the measured ones, above all on diamond, SiC and nitrides.", "warnings": ["Under this face, AlGaAs₂'s ordered cell has planes with unlike shares of Ga and Al, where a random alloy's are alike. So its bare levels and the values belong to this ordering and ending, and needn't be the alloy's.", "AlGaAs₂ is a small ordered cell, which stands for a crystal whose mixed atoms are usually disordered. Its gap and band edges may differ from a random one's by a few tenths of an eV.", "Nothing tests how far the two crystals would react in time, or whether this interface could be grown. Other faces, endings or oxygen contents can give very different values."], "caution": "Some of these results are doubtful; see the notes after them.", "substrate": {"formula": "AlGaAs2", "space_group": "P-4m2", "lattice_lengths_A": [3.996, 3.996, 5.672], "face": "(100)", "cells_in_the_ending": 1, "outer_planes_before_relaxing": "AlAs, GaAs at 2.0 Å", "on_the_relaxed_bare_face": "each element's outermost atom lies at a depth of 0.0 Å for As, 0.7 Å for Al and 2.1 Å for Ga", "hse06_gap_eV": 1.75, "r2scan_rvv10_gap_without_spin_orbit_coupling_eV": 1.46, "spin_orbit_coupling_included": true, "bare_ionisation_energy_eV": 5.41, "bare_electron_affinity_eV": 3.66}, "film": {"formula": "IrGe4", "space_group": "P3_121", "lattice_lengths_A": [6.206, 6.206, 7.779], "face": "(10-11)", "cells_in_the_ending": 1, "outer_planes_before_relaxing": "Ge₄, Ge₃ at 1.2 Å, Ge at 1.6 Å, Ir₃ at 2.2 Å", "on_the_relaxed_bare_face": "each element's outermost atom lies at a depth of 0.0 Å for Ge and 2.5 Å for Ir", "note": "The lattice lengths are the unstrained crystal's, and the bare levels the strained film's.", "bare_work_function_eV": 4.81}, "fit": "2 cells of IrGe₄(10-11) on 5 of AlGaAs₂(100), with [11-2-3] along [02-1], in 113.3 Å² and 210 atoms; the film is strained by +0.4% and −3.9% in the plane and +1.2% along its normal", "values": {"electron_barrier_eV": 0.94, "hole_barrier_eV": 0.81, "work_of_separation_J_per_m2": 1.07, "shortest_distance_across_A": 2.45, "interface_dipole_eV": 0.21}, "standard_errors": {}, "definitions": {"electron_barrier_eV": "The substrate's conduction edge less the Fermi level.", "hole_barrier_eV": "The Fermi level less the substrate's valence edge.", "work_of_separation_J_per_m2": "The energy to part the interface into two relaxed slabs, with the film still strained.", "shortest_distance_across_A": "The shortest distance between an atom of the substrate and one of the film.", "interface_dipole_eV": "How far joining raises the film's levels against the substrate's, from where a common vacuum level puts them."}, "search": ["the learned potential PET-MAD, with D3's dispersion, relaxed 64 placings of 4 pairs of endings, and has a work of separation of 1.00 J/m² for this one", "AlGaAs₂ ends, before relaxing and in one cell of its face, in AlAs, GaAs at 2.0 Å", "IrGe₄ ends, before relaxing and in one cell of its face, in Ge₄, Ge₃ at 1.2 Å, Ge at 1.6 Å, Ir₃ at 2.2 Å", "AlGaAs₂'s indices are on its ordered cell's axes, and its (100) is the (110) face of its parent zincblende", "IrGe₄ is chiral, and the search may have laid it in either hand"], "other_endings": ["in the same DFT with IrGe₄ ending in Ge₃, Ge at 0.5 Å, Ir₃ at 1.1 Å, Ge at 1.7 Å, which ranks 0.05 J/m² behind: electron barrier 1.14 eV, hole barrier 0.61 eV, dipole −0.19 eV and work of separation 1.03 J/m², with a bare work function of 4.61 eV for IrGe₄ and Ge–As nearest across (its joined cell's furthest atom, of Ge, moved 1.23 Å; less sure, for a rearranged joined cell and the start of a reaction or of mixing)", "in the same DFT with AlGaAs₂ ending in GaAs, AlAs at 2.0 Å, which ranks 0.10 J/m² behind: electron barrier 0.92 eV, hole barrier 0.83 eV, dipole +0.13 eV and work of separation 0.97 J/m², with a bare ionisation energy of 5.51 eV for AlGaAs₂ and Ge–Ga nearest across (its joined cell's furthest atom, of Ge, moved 1.74 Å; less sure, for a rearranged joined cell and the start of a reaction or of mixing)"], "bonding": "shortest distance across 2.45 Å (Ge–Al, the film's atom first); contacts within 1.17 times their covalent radii and 0.7 Å of both atoms' shortest: Ge–Al 5.3 per nm² at 2.45–2.76 Å, Ge–As 3.5 per nm² at 2.45–2.52 Å", "structure": {"cell_A": [[-7.992, 5.672, 0.0], [-3.996, -11.344, 0.0], [0.0, 0.0, 50.4]], "symbols": "Ga As Al As Ga As Al As Ga As Al As Ga As Al As Ga As Al As Ga As Al As Ga As Al As Ga As Al As Ga As Al As Ga As Al As Ga As Al As Ga As Al As Ga As Al As Ga As Al As Ga As Al As Ga As Al As Ga As Al As Ga As Al As Ga As Al As Ga As Al As Ga As Al As Ga As Al As Ga As Al As Ga As Al As Ga As Al As Ga As Al As Ga As Al As Ga As Al As Ga As Al As Ga As Al As Ge Ge Ge Ge Ir Ir Ir Ge Ge Ge Ge Ge Ge Ge Ge Ge Ge Ge Ge Ir Ir Ir Ge Ge Ge Ge Ge Ge Ge Ge Ge Ge Ge Ge Ir Ir Ir Ge Ge Ge Ge Ge Ge Ge Ge Ge Ge Ge Ge Ir Ir Ir Ge Ge Ge Ge Ge Ge Ge Ge Ge Ge Ge Ge Ir Ir Ir Ge Ge Ge Ge Ge Ge Ge Ge Ge Ge Ge Ge Ir Ir Ir Ge Ge Ge Ge Ge Ge Ge Ge", "substrate_atoms": 120, "positions_from_the_learned_potential_A": [[-7.99, -6.09, 7.74], [-6.0, -1.59, 7.05], [-5.99, -2.83, 9.18], [-7.99, -4.24, 9.3], [-7.99, -5.69, 11.3], [-5.99, -1.46, 11.26], [-5.99, -2.84, 13.28], [-7.99, -4.25, 13.28], [-7.99, -5.67, 15.27], [-5.99, -1.42, 15.27], [-5.99, -2.84, 17.27], [-7.99, -4.25, 17.27], [-7.99, -5.67, 19.27], [-5.99, -1.42, 19.27], [-5.99, -2.84, 21.27], [-7.99, -4.25, 21.27], [-7.99, -5.67, 23.27], [-5.99, -1.42, 23.27], [-6.0, -2.85, 25.22], [-8.0, -4.23, 25.24], [-7.99, -5.64, 27.22], [-6.05, -1.36, 27.14], [-6.0, -2.78, 29.05], [-8.11, -4.1, 29.13], [-7.99, -0.42, 7.74], [-6.0, 4.08, 7.05], [-5.99, 2.85, 9.18], [-7.99, 1.43, 9.3], [-7.99, -0.02, 11.3], [-5.99, 4.22, 11.26], [-5.99, 2.84, 13.28], [-7.99, 1.42, 13.28], [-7.99, 0.0, 15.27], [-5.99, 4.25, 15.27], [-5.99, 2.84, 17.27], [-7.99, 1.42, 17.27], [-7.99, 0.0, 19.27], [-5.99, 4.25, 19.27], [-5.99, 2.84, 21.27], [-7.99, 1.42, 21.27], [-7.99, 0.0, 23.27], [-5.99, 4.25, 23.27], [-5.99, 2.84, 25.27], [-8.0, 1.43, 25.27], [-8.03, 0.05, 27.29], [-9.98, -7.02, 27.24], [-5.89, 3.01, 29.26], [-7.86, 1.5, 29.3], [-4.0, -6.09, 7.74], [-2.0, -1.59, 7.05], [-2.0, -2.83, 9.18], [-4.0, -4.24, 9.3], [-3.99, -5.69, 11.3], [-2.0, -1.46, 11.26], [-2.0, -2.84, 13.28], [-4.0, -4.25, 13.28], [-4.0, -5.67, 15.27], [-2.0, -1.42, 15.27], [-2.0, -2.84, 17.27], [-4.0, -4.25, 17.27], [-4.0, -5.67, 19.27], [-2.0, -1.42, 19.27], [-2.0, -2.84, 21.27], [-4.0, -4.25, 21.27], [-4.0, -5.67, 23.27], [-2.0, -1.42, 23.27], [-1.99, -2.84, 25.24], [-3.99, -4.24, 25.26], [-3.96, -5.73, 27.19], [-1.97, -1.51, 27.28], [-2.02, -2.86, 29.36], [-4.08, -4.23, 29.11], [-4.0, -0.42, 7.74], [-6.0, -7.26, 7.05], [-5.99, -8.5, 9.18], [-4.0, 1.43, 9.3], [-3.99, -0.02, 11.3], [-5.99, -7.13, 11.26], [-5.99, -8.51, 13.28], [-4.0, 1.42, 13.28], [-4.0, 0.0, 15.27], [-5.99, -7.09, 15.27], [-5.99, -8.51, 17.27], [-4.0, 1.42, 17.27], [-4.0, 0.0, 19.27], [-5.99, -7.09, 19.27], [-5.99, -8.51, 21.27], [-4.0, 1.42, 21.27], [-4.0, 0.0, 23.27], [-5.99, -7.09, 23.27], [-5.99, -8.51, 25.24], [-3.99, 1.42, 25.25], [-3.97, -0.11, 27.15], [-5.98, -7.08, 27.23], [-5.92, -8.65, 29.08], [-4.0, 1.49, 28.96], [-7.99, 5.25, 7.74], [-9.99, -1.59, 7.05], [-9.99, -2.83, 9.18], [-4.0, -9.91, 9.3], [-7.99, 5.65, 11.3], [-9.99, -1.46, 11.26], [-9.99, -2.84, 13.28], [-4.0, -9.92, 13.28], [0.0, 0.0, 15.27], [-9.99, -1.42, 15.27], [-9.99, -2.84, 17.27], [-4.0, -9.92, 17.27], [0.0, 0.0, 19.27], [-9.99, -1.42, 19.27], [-9.99, -2.84, 21.27], [-4.0, -9.92, 21.27], [0.0, 0.0, 23.27], [-9.99, -1.42, 23.27], [-10.0, -2.81, 25.31], [-4.0, -9.92, 25.32], [-0.02, 0.0, 27.34], [-9.98, -1.45, 27.39], [-10.24, -2.8, 29.53], [-4.04, -10.14, 29.51], [-3.25, -2.95, 43.35], [-7.58, 2.98, 42.98], [-4.04, -11.03, 43.09], [-9.28, -7.24, 42.87], [-7.51, -8.76, 42.24], [-1.58, -1.44, 42.19], [-7.69, 0.71, 42.09], [-5.21, 0.82, 42.09], [-2.07, 0.85, 41.31], [-4.0, -1.3, 41.35], [-1.65, -3.67, 41.12], [-4.53, 2.95, 40.06], [-7.01, 1.99, 40.04], [-9.99, -6.35, 40.03], [-8.42, 4.27, 40.01], [-5.06, 0.57, 38.93], [-1.7, 1.0, 38.81], [-3.81, -1.76, 38.81], [-1.41, -3.62, 38.49], [-7.44, 0.62, 37.89], [-3.57, 2.36, 37.8], [-1.56, -1.25, 37.73], [-7.09, 4.51, 37.22], [-5.93, -1.06, 36.82], [-5.91, 2.33, 36.82], [-3.52, 0.05, 36.7], [-8.46, 1.11, 35.65], [-0.95, 0.12, 35.58], [-1.93, -2.53, 35.57], [-6.44, -9.0, 35.52], [-6.89, 4.4, 34.41], [-5.65, -0.91, 34.31], [-5.76, 2.04, 34.3], [-3.34, 0.12, 34.04], [-1.33, -1.22, 33.46], [-7.58, 0.45, 33.44], [-3.59, 2.47, 33.15], [-3.0, -3.0, 32.84], [-7.71, 2.77, 32.56], [-3.91, -10.78, 32.22], [-5.45, 3.79, 31.75], [-2.27, -1.1, 31.11], [-4.88, -1.88, 31.13], [-4.03, 0.78, 31.29], [-6.61, 0.37, 31.18], [-5.25, -8.62, 43.35], [-9.58, -2.69, 42.98], [-2.04, -5.36, 43.09], [-7.28, -1.57, 42.87], [-5.51, -3.09, 42.24], [-3.58, -7.12, 42.19], [-9.68, -4.96, 42.09], [-7.21, -4.85, 42.09], [-4.06, -4.82, 41.31], [-6.0, -6.98, 41.35], [-3.65, -9.34, 41.12], [-6.53, -2.72, 40.06], [-9.01, -3.68, 40.04], [-7.99, -0.67, 40.03], [-10.42, -1.4, 40.01], [-7.06, -5.1, 38.93], [-3.7, -4.67, 38.81], [-5.81, -7.43, 38.81], [-3.41, -9.29, 38.49], [-9.44, -5.05, 37.89], [-5.57, -3.31, 37.8], [-3.56, -6.92, 37.73], [-9.09, -1.16, 37.22], [-7.93, -6.73, 36.82], [-7.91, -3.34, 36.82], [-5.52, -5.62, 36.7], [-10.35, -4.59, 35.54], [-2.95, -5.56, 35.64], [-3.97, -8.3, 35.65], [-4.37, -3.34, 35.57], [-8.94, -1.4, 34.47], [-7.67, -6.63, 34.26], [-7.72, -3.71, 34.27], [-5.32, -5.62, 34.07], [-3.29, -7.03, 33.65], [-9.46, -5.25, 33.13], [-5.45, -3.18, 33.26], [-5.01, -8.6, 32.79], [-9.81, -2.93, 32.21], [-1.91, -5.17, 32.45], [-7.42, -1.87, 32.14], [-3.46, -6.6, 31.09], [-6.65, -7.56, 31.14], [-5.32, -4.88, 31.36], [-7.85, -5.34, 31.2]], "relaxed_positions_A": [[-7.99, -6.09, 7.74], [-6.0, -1.59, 7.05], [-5.99, -2.83, 9.18], [-7.99, -4.24, 9.3], [-7.99, -5.69, 11.3], [-5.99, -1.46, 11.26], [-5.99, -2.84, 13.28], [-7.99, -4.25, 13.28], [-7.99, -5.67, 15.27], [-5.99, -1.42, 15.27], [-5.99, -2.84, 17.27], [-7.99, -4.25, 17.27], [-7.99, -5.67, 19.27], [-5.99, -1.42, 19.27], [-5.99, -2.84, 21.27], [-7.99, -4.25, 21.27], [-7.99, -5.67, 23.27], [-5.99, -1.42, 23.27], [-6.0, -2.84, 25.25], [-7.98, -4.26, 25.26], [-7.99, -5.64, 27.29], [-6.0, -1.46, 27.27], [-5.91, -3.06, 29.1], [-8.15, -4.1, 29.24], [-7.99, -0.42, 7.74], [-6.0, 4.08, 7.05], [-5.99, 2.85, 9.18], [-7.99, 1.43, 9.3], [-7.99, -0.02, 11.3], [-5.99, 4.22, 11.26], [-5.99, 2.84, 13.28], [-7.99, 1.42, 13.28], [-7.99, 0.0, 15.27], [-5.99, 4.25, 15.27], [-5.99, 2.84, 17.27], [-7.99, 1.42, 17.27], [-7.99, 0.0, 19.27], [-5.99, 4.25, 19.27], [-5.99, 2.84, 21.27], [-7.99, 1.42, 21.27], [-7.99, 0.0, 23.27], [-5.99, 4.25, 23.27], [-6.0, 2.85, 25.3], [-7.98, 1.39, 25.3], [-8.0, -0.01, 27.32], [-10.02, -6.99, 27.25], [-5.97, 3.06, 29.3], [-7.88, 1.48, 29.3], [-4.0, -6.09, 7.74], [-2.0, -1.59, 7.05], [-2.0, -2.83, 9.18], [-4.0, -4.24, 9.3], [-3.99, -5.69, 11.3], [-2.0, -1.46, 11.26], [-2.0, -2.84, 13.28], [-4.0, -4.25, 13.28], [-4.0, -5.67, 15.27], [-2.0, -1.42, 15.27], [-2.0, -2.84, 17.27], [-4.0, -4.25, 17.27], [-4.0, -5.67, 19.27], [-2.0, -1.42, 19.27], [-2.0, -2.84, 21.27], [-4.0, -4.25, 21.27], [-4.0, -5.67, 23.27], [-2.0, -1.42, 23.27], [-1.97, -2.84, 25.25], [-3.98, -4.22, 25.18], [-3.88, -5.75, 27.05], [-1.94, -1.42, 27.24], [-1.96, -2.76, 29.29], [-3.81, -4.28, 28.93], [-4.0, -0.42, 7.74], [-6.0, -7.26, 7.05], [-5.99, -8.5, 9.18], [-4.0, 1.43, 9.3], [-3.99, -0.02, 11.3], [-5.99, -7.13, 11.26], [-5.99, -8.51, 13.28], [-4.0, 1.42, 13.28], [-4.0, 0.0, 15.27], [-5.99, -7.09, 15.27], [-5.99, -8.51, 17.27], [-4.0, 1.42, 17.27], [-4.0, 0.0, 19.27], [-5.99, -7.09, 19.27], [-5.99, -8.51, 21.27], [-4.0, 1.42, 21.27], [-4.0, 0.0, 23.27], [-5.99, -7.09, 23.27], [-6.0, -8.49, 25.28], [-4.0, 1.42, 25.27], [-3.99, -0.08, 27.22], [-5.95, -7.04, 27.27], [-5.91, -8.55, 29.2], [-4.04, 1.6, 29.01], [-7.99, 5.25, 7.74], [-9.99, -1.59, 7.05], [-9.99, -2.83, 9.18], [-4.0, -9.91, 9.3], [-7.99, 5.65, 11.3], [-9.99, -1.46, 11.26], [-9.99, -2.84, 13.28], [-4.0, -9.92, 13.28], [0.0, 0.0, 15.27], [-9.99, -1.42, 15.27], [-9.99, -2.84, 17.27], [-4.0, -9.92, 17.27], [0.0, 0.0, 19.27], [-9.99, -1.42, 19.27], [-9.99, -2.84, 21.27], [-4.0, -9.92, 21.27], [0.0, 0.0, 23.27], [-9.99, -1.42, 23.27], [-9.97, -2.84, 25.29], [-4.0, -9.89, 25.28], [-0.02, 0.1, 27.32], [-9.95, -1.53, 27.37], [-10.34, -2.73, 29.61], [-4.11, -10.15, 29.55], [-3.63, -2.94, 43.41], [-7.96, 2.99, 43.05], [-4.41, -11.02, 43.16], [-9.65, -7.23, 42.94], [-7.89, -8.75, 42.3], [-1.96, -1.43, 42.26], [-8.06, 0.72, 42.15], [-5.58, 0.83, 42.15], [-2.44, 0.86, 41.38], [-4.38, -1.29, 41.42], [-2.03, -3.66, 41.18], [-4.91, 2.96, 40.12], [-7.39, 2.0, 40.1], [-10.37, -6.34, 40.09], [-8.8, 4.29, 40.08], [-5.44, 0.59, 38.99], [-2.08, 1.01, 38.87], [-4.19, -1.75, 38.87], [-1.79, -3.61, 38.55], [-7.82, 0.63, 37.96], [-3.95, 2.37, 37.87], [-1.94, -1.24, 37.79], [-7.47, 4.52, 37.28], [-6.31, -1.05, 36.88], [-6.29, 2.34, 36.88], [-3.89, 0.06, 36.77], [-8.79, 1.11, 35.69], [-1.34, 0.12, 35.65], [-2.28, -2.54, 35.65], [-6.78, -9.01, 35.58], [-7.3, 4.42, 34.48], [-6.03, -0.88, 34.38], [-6.12, 2.05, 34.35], [-3.71, 0.14, 34.08], [-1.72, -1.24, 33.51], [-7.91, 0.46, 33.45], [-3.92, 2.49, 33.19], [-3.39, -3.02, 33.0], [-8.08, 2.77, 32.62], [-4.28, -10.82, 32.32], [-5.85, 3.78, 31.83], [-2.71, -1.24, 31.17], [-5.23, -2.07, 31.24], [-4.3, 0.81, 31.32], [-6.78, 0.29, 31.24], [-5.63, -8.61, 43.41], [-9.95, -2.68, 43.05], [-2.42, -5.35, 43.16], [-7.66, -1.56, 42.94], [-5.89, -3.08, 42.3], [-3.96, -7.1, 42.26], [-10.06, -4.95, 42.15], [-7.58, -4.84, 42.15], [-4.44, -4.81, 41.38], [-6.38, -6.96, 41.42], [-4.03, -9.33, 41.18], [-6.91, -2.71, 40.12], [-9.38, -3.67, 40.1], [-8.37, -0.66, 40.09], [-10.8, -1.39, 40.08], [-7.44, -5.09, 38.99], [-4.07, -4.66, 38.87], [-6.19, -7.42, 38.87], [-3.78, -9.28, 38.55], [-9.82, -5.04, 37.96], [-5.95, -3.3, 37.87], [-3.93, -6.91, 37.79], [-9.46, -1.15, 37.28], [-8.31, -6.72, 36.88], [-8.29, -3.33, 36.88], [-5.89, -5.61, 36.77], [-10.73, -4.54, 35.62], [-3.33, -5.58, 35.66], [-4.33, -8.23, 35.64], [-4.72, -3.32, 35.67], [-9.38, -1.36, 34.42], [-8.09, -6.64, 34.33], [-8.16, -3.65, 34.36], [-5.79, -5.6, 34.2], [-3.75, -6.95, 33.56], [-9.84, -5.23, 33.19], [-5.86, -3.15, 33.42], [-5.36, -8.65, 32.82], [-10.28, -2.92, 32.21], [-2.27, -5.14, 32.5], [-7.8, -1.85, 32.21], [-3.52, -6.11, 30.61], [-7.02, -7.55, 31.21], [-5.6, -5.1, 31.73], [-8.17, -5.38, 31.33]], "largest_force_eV_per_A": 0.04}, "notes_on_the_results": {"warnings": ["The joined cell has rearranged, moving an atom of Ge in IrGe₄ by 1.4 Å, and another search could end elsewhere."]}, "run_times": ["structure search with the learned potential PET-MAD and D3 (210 atoms): 533 s on 16 vCPUs (AMD EPYC).", "r²SCAN+rVV10 potentials and edges of a bulk crystal in our DFT code (4 atoms): 7 s on 16 vCPUs (Intel Xeon).", "HSE06 band edges of a bulk crystal in our DFT code (4 atoms): 9 s on 16 vCPUs (AMD EPYC).", "r²SCAN+rVV10 relaxation of a slab in our DFT code, 7 runs (90 to 210 atoms): 114 to 2,488 s each on 16 vCPUs (Intel Xeon).", "r²SCAN+rVV10 single point of a slab in our DFT code, 3 runs (210 atoms): 470 to 541 s each on 60 vCPUs (AMD EPYC, Intel Xeon).", "r²SCAN+rVV10 single point of a slab in our DFT code, 4 runs (90 to 120 atoms): 200 to 522 s each on 16 vCPUs (Intel Xeon)."]}